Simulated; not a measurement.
{"formula": "AcSeI", "space_group": "P4/nmm", "property": "band gap", "method": {"name": "HSE06, without phonons or spin–orbit coupling, but for the values that name the coupling", "program": "dft", "known_error": "In our tests on 150 semiconductors to which it gave 1 to 4 eV, HSE06 missed the measured gap by 0.3 eV on average, and was up to about 1 eV too narrow in ionic ones."}, "notes": ["The change that spin–orbit coupling makes to the gap is from HSE06 made self-consistent with it."], "caution": "The crystal's structure or ground state is in some doubt; see the notes after the results.", "values": {"band_gap_eV": 3.38, "gap_type": "indirect", "valence_top_at": "Γ", "conduction_bottom_at": "M", "least_direct_gap_eV": 3.46, "least_direct_gap_at": "Γ", "band_gap_with_spin_orbit_eV": 3.35, "least_direct_gap_with_spin_orbit_eV": 3.42}, "structure": {"origin_choice": 2, "cell": {"a": 5.404, "c": 7.699}, "sites": [["Ac", "2c", 0.25, 0.25, 0.1975], ["Se", "2a", 0.75, 0.25, 0], ["I", "2b", 0.75, 0.25, 0.5]], "relaxed_in": "r²SCAN+rVV10", "starting_structure": "a guess, made by putting other elements into another crystal's structure, and relaxing or resizing it with learned potentials"}, "ground_state": {"method": "r²SCAN+rVV10", "program": "dft", "energy_above_hull_meV_per_atom": 57, "band_gap_eV": 2.91, "band_gap_with_spin_orbit_eV": 2.88, "magnetic_order": "none"}, "notes_on_the_results": {"notes": ["The remaining notes are on the crystal's structure and ground state.", "The crystal's relaxation began in space group Pmmn with 6 atoms in the primitive cell, and ended within 0.03 Å of the higher symmetry of space group P4/nmm.", "The crystal's strongest bonds, judged by their lengths, formed layers before its relaxation, and now form a three-dimensional network."]}, "run_times": {"this_property": ["HSE06 single point with band energies, 2 runs (6 atoms): 9 s (3×3×3 k-mesh, bands at 2 k-points) and 13 s (54 k-points, bands at 6 k-points) on 16 vCPUs (AMD EPYC).", "HSE06+SOC single point with band energies (6 atoms, 3×3×3 k-mesh, bands at 2 k-points): 3.6 min on 32 vCPUs (AMD EPYC).", "Together these used 2.0 vCPU-hours."]}}